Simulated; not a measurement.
{"reaction": "WOF4 + SiH2I2 → WOF3I + SiH2FI", "what": "Exchange of ligands in the gas: F on W changes places with I on the Si of SiH2I2.", "about": "One reaction of two uncharged molecules in the gas. The first is a precursor for atomic layer or chemical vapour deposition, a fragment of one or the product of its earlier exchanges, and the other a co-reactant, etchant, by-product or radical that it may meet. Such reactions run where doses overlap, and are only analogues of those on a surface. The reaction was listed by rule, so the same pair may react faster in another way, and its molecules may never have been made. Each is taken as a monomer, though some, such as BH3 and many of Al's, dimerise. Formulas show which atoms are joined, and no multiple bonds.", "method": {"program": "PySCF 2.15.1, in Gaussian basis sets with density fitting. Elements beyond Kr have scalar-relativistic core potentials, and lighter ones no relativity.", "search": "The learned potential OrbMol-v2 searched each molecule's shapes, conformers and spins. It sought the path from random guesses with the bonds half made, and by drawing the free molecules together, and followed each saddle down on both sides. Isomers of one complex are taken to interconvert freely.", "structures": "The lowest few forms of each molecule and the lowest path's saddles were relaxed in ωB97X-D3(BJ), in def2-TZVP with def2-SVP on C and H. So were that path's intermediates, and the reactants' complex and the deepest one where the potential binds them by over 34 kJ/mol, in one whole spin. That functional also gave the harmonic vibrations (by finite differences), the dipoles, the Mayer bond orders and the Hirshfeld charges, whose free atoms are spherical, spin-restricted Hartree–Fock ones.", "energies": "Single points on those structures in def2-TZVPD, with no counterpoise correction. ωB97M-V is the main method, and each molecule has the spin that is lowest in it. Open shells are unrestricted, and so is a singlet saddle, pair's complex or molecule with a partly filled d shell, where ωB97X-D3(BJ) finds that lower. Those states were tested for stability only in that functional, from which the others start. The d⁰ molecules of Cr, Ru and Os were tested too, unless a doubt says otherwise, but are taken as open shells only where all four functionals prefer that by 8 kJ/mol or more, since exact exchange favours it. Other singlet molecules are restricted and untested. r²SCAN has no exact exchange, and usually puts barriers too low. Spin–orbit coupling is left out, but for the levels of free O, OH and halogen atoms, which are from separate first-order PBE0 runs in our DFT code.", "CCSD(T)": "On restricted Hartree–Fock orbitals with a frozen core, in def2-TZVPP, plus MP2's change on going to def2-QZVPP. It isn't extrapolated to a complete basis. Transition metals' outer s and p shells, and the d shells of Ga to Br and In to I, are correlated in these valence bases with no counterpoise correction, which overbinds their saddles and complexes (by up to 26 kJ/mol, or 39%, in a few tests in MP2).", "thermal_terms": "Ideal gases at 1 bar, of rigid rotors with unscaled harmonic vibrations, each in one conformer. The entropy of modes under about 100 cm⁻¹ is damped by Grimme's formula. All the methods share these terms.", "rates": "Transition-state theory from the free reactants over each saddle, with Eckart's tunnelling. That is in series with their meeting, as hard spheres 5 Å across, and with the products' parting, by detailed balance with such a meeting (or for a single product, with its falling apart at kT/h). They're forward rates, in the limit of high pressure, with any complex in a steady state. An error of 10 kJ/mol changes one eightfold at 300 °C. The shared entropies' error can be tenfold too, and isn't in the spread."}, "known_errors": ["Against measurements on small molecules, ωB97M-V missed three of our five marks. Its reaction enthalpies are off by 7 kJ/mol on average (8%) in 27 cases with no transition metal, which passed, and by 20 (24%) in 14 with one, which missed. Its 16 rates of abstraction are off threefold on average, which passed. Its 12 other rates are off twentyfold, and their changes between like cases by 106%, which missed. The worst are its only two of transition metals: Ti(NMe2)4 with NH3 is ten million times too slow, for no known reason, and Fe(CO)4 with H2, which changes spin, 20,000 times too fast. Its 20 activation energies are off by 7 kJ/mol (42%), which missed. In that order CCSD(T), which lacks that Ti case, is off by 6%, 16%, elevenfold, eightfold and 21%. Four more cases have no calculated rate. Nearly all the rates are of silanes and germanes, and none is of Mo, W, Ru, Rh or Ir, nor of an exchange between centres, a silylation, an addition to an oxo or a transfer of O.", "In 47 random cases with a rate, most of them small, a separate search from other random starts gave one over ten times higher in 1 (2%), by 300,000 times, and over ten times lower in 2.", "DFT refines only the potential's lowest saddle for a stage, unless that fails. "], "molecules": {"WOF4": {"spin": "singlet", "reacting_bonds": ["W–F 1.85 Å, order 1.02"], "charges_e": ["W +1.01"], "dipole_D": 0.39, "symmetry_number": 4}, "SiH2I2": {"spin": "singlet", "reacting_bonds": ["Si–I 2.41 Å, order 1.18"], "charges_e": ["Si +0.24"], "dipole_D": 0.84, "symmetry_number": 2}, "WOF3I": {"spin": "singlet", "reacting_bonds": ["W–I 2.61 Å, order 1.15"], "charges_e": ["W +0.86"], "dipole_D": 1.15, "symmetry_number": 1}, "SiH2FI": {"spin": "singlet", "reacting_bonds": ["Si–F 1.60 Å, order 1.11"], "charges_e": ["Si +0.39"], "dipole_D": 1.24, "symmetry_number": 1}}, "reaction_enthalpy_at_298_K_kJ_mol": {"ωB97M-V": -13.3, "PW6B95-D3(BJ)": -19.1, "PBE0-D3(BJ)": -12.2, "r²SCAN-D4": -15.0, "CCSD(T)": -20.6, "range": "8.4 kJ/mol, 52% of their mean size", "signs": "agree"}, "of_which_zero_point_kJ_mol": 0.6, "reaction_entropy_at_298_K_J_mol_K": 17.7, "ωB97M-V_reaction_free_energy_at_1_bar_kJ_mol": {"100 °C": -20.0, "200 °C": -21.8, "300 °C": -23.6, "400 °C": -25.4}, "paths": [{"whole_spin": "singlet", "tries": 240, "path": "The lowest found. A lower one may exist.", "stages": [{"saddle_between": "the reactants' complex and the products' complex, by descents in DFT", "imaginary_mode_cm-1": "132i", "enthalpy_over_the_free_reactants_at_298_K_kJ_mol": {"ωB97M-V": 49.3, "PW6B95-D3(BJ)": 41.9, "PBE0-D3(BJ)": 51.0, "r²SCAN-D4": 51.8, "CCSD(T)": 46.4, "range": "9.9 kJ/mol, 21% of their mean size", "signs": "agree"}, "of_which_zero_point_kJ_mol": 2.7, "entropy_at_298_K_J_mol_K": -172.9, "parting": ["W–F 2.22 Å, order 0.27", "Si–I 2.72 Å, order 0.62"], "forming": ["W–I 2.73 Å, order 0.74", "Si–F 1.78 Å, order 0.63"], "charge_on_the_first_reactants_atoms_e": -0.1, "structure_Å": "W 0.00 0.00 0.00; F 1.25 -1.36 0.11; F -1.20 1.21 -0.73; F 0.43 -0.29 -2.16; F 1.34 1.26 -0.06; O -0.55 -0.01 1.58; I -1.64 -3.27 -4.29; Si -0.09 -1.66 -3.18; H -0.01 -0.74 -4.33; H 1.05 -2.52 -2.83; I -1.67 -1.93 -0.98"}], "lowest_complexes_found": [{"what": "the products' complex", "enthalpy_over_the_free_reactants_at_298_K_kJ_mol": {"ωB97M-V": -46.9, "PW6B95-D3(BJ)": -51.1, "PBE0-D3(BJ)": -39.9, "r²SCAN-D4": -44.0, "range": "11.2 kJ/mol, 25% of their mean size", "signs": "agree"}, "entropy_at_298_K_J_mol_K": -152.2, "parting": ["W–F 2.47 Å, order 0.12", "Si–I 3.59 Å, order 0.05"], "forming": ["W–I 2.65 Å, order 1.04", "Si–F 1.64 Å, order 0.91"], "charge_on_the_first_reactants_atoms_e": -0.13}, {"what": "the reactants' complex", "enthalpy_over_the_free_reactants_at_298_K_kJ_mol": {"ωB97M-V": -26.4, "PW6B95-D3(BJ)": -28.8, "PBE0-D3(BJ)": -23.4, "r²SCAN-D4": -23.0, "range": "5.8 kJ/mol, 23% of their mean size", "signs": "agree"}, "entropy_at_298_K_J_mol_K": -154.1, "parting": ["W–F 1.87 Å, order 0.94", "Si–I 2.44 Å, order 1.04"], "forming": ["W–I 3.15 Å, order 0.25", "Si–F 3.00 Å, order 0.02"], "charge_on_the_first_reactants_atoms_e": -0.16}]}], "rates": {"°C": [100, 200, 300, 400], "log10_rate_constant_cm3_per_molecule_and_s": {"ωB97M-V": [-22.4, -20.8, -19.8, -19.0], "PW6B95-D3(BJ)": [-21.4, -20.0, -19.1, -18.4], "PBE0-D3(BJ)": [-22.6, -21.0, -19.9, -19.1], "r²SCAN-D4": [-22.8, -21.1, -20.0, -19.2], "CCSD(T)": [-22.0, -20.5, -19.5, -18.8], "range": [1.4, 1.1, 0.9, 0.8]}, "ωB97M-V_log10_chance_per_collision": [-12.7, -11.2, -10.1, -9.4], "ωB97M-V_limited_at_300_°C_by": "a saddle", "ωB97M-V_tunnelling_factor_at_the_highest_saddle": [1.0, 1.0, 1.0, 1.0]}, "run_times": ["search over shapes, conformers and spins, with the learned potential OrbMol-v2, 4 runs (5 to 6 atoms): 8 to 26 s each on 4 vCPUs (AMD EPYC, Intel Xeon).", "ωB97X-D3(BJ) relaxations and vibrations, and single points in four functionals, in PySCF, 2 runs (6 atoms): 185 to 312 s each on 8 vCPUs (AMD EPYC).", "ωB97X-D3(BJ) relaxations and vibrations, and single points in four functionals, in PySCF, 2 runs (5 atoms): 83 to 118 s each on 4 vCPUs (AMD EPYC, Intel Xeon).", "search for a reaction's path, with the learned potential OrbMol-v2, 2 runs (11 atoms): 398 to 646 s each on 16 vCPUs (AMD EPYC).", "ωB97X-D3(BJ) saddle search and vibrations, and single points in four functionals, in PySCF (11 atoms): 3,468 s on 16 vCPUs (AMD EPYC).", "ωB97X-D3(BJ) relaxation of a complex, its vibrations, and single points in four functionals, in PySCF, 2 runs (11 atoms): 905 to 2,052 s each on 16 vCPUs (AMD EPYC, Intel Xeon).", "CCSD(T) in a triple-zeta basis, and MP2 in that and a quadruple-zeta one, in PySCF (11 atoms): 6,083 s on 32 vCPUs (Intel Xeon).", "CCSD(T) in a triple-zeta basis, and MP2 in that and a quadruple-zeta one, in PySCF, 2 runs (5 to 6 atoms): 122 to 486 s each on 8 vCPUs (AMD EPYC).", "CCSD(T) in a triple-zeta basis, and MP2 in that and a quadruple-zeta one, in PySCF (6 atoms): 618 s on 16 vCPUs (AMD EPYC).", "CCSD(T) in a triple-zeta basis, and MP2 in that and a quadruple-zeta one, in PySCF (5 atoms): 98 s on 4 vCPUs (AMD EPYC)."]}